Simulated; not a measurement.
{"property": "local vibrational modes of a defect", "host": "β-Ga₂O₃", "formula": "Ga2O3", "defect": "Si on a site of Ga paired with Zn on a site of Ga", "symbol": "Si_Ga–Zn_Ga", "charge": "0", "space_group_of_the_host": "C2/m", "series": ["Local modes of Si on a site of Ga paired with another defect, in β-Ga₂O₃", "Local modes of Si_Ga–Zn_Ga in β-Ga₂O₃, by charge", "Local modes of Si_Ga–Zn_Ga(0) across hosts"], "method": "Every value is calculated by DFT, and not measured, in the plane-wave PAW program VASP 6.6.1, and is in the meta-GGA r²SCAN unless it's under another method's name. The cell has 80 sites, on the lattice of r²SCAN in our DFT code, with one mean-value k-point, a cutoff of 500 eV and the PAW files Ga_d_GW, O_GW_new, Si and Zn_GW. Each run began with a rough one in PBEsol. The form and spin that it starts from were the lowest at this charge in HSE06, in a search of many sites, shapes and spins in our DFT code, on an earlier build, in which this charge is stable for some Fermi levels. That leaves out states whose carrier spreads into the host's bands. Such a search misses a lower form in about 4% of cases. r²SCAN relaxed that start, and moved the light atom (Si#1) by ±0.02 Å along three axes. The other force constants began as the perfect supercell's in r²SCAN, with guessed springs for new bonds. Those that a local mode needs were then calculated, by further moves along it, until at least 95% of it lay along calculated moves. That analysis is by our own code. To compare methods, the screened hybrid HSE06 and the GGAs PBEsol and RPBE were each set to relax the defect in that cell, and to move it there along the highest of those modes, up to three (only the highest of a degenerate set), allowing for a small change in their shape. All keep that one lattice. Each method's own would change its values. There is no dispersion term, spin–orbit coupling, temperature or zero-point expansion of the lattice.", "lab_check": "For modes of heavier atoms, r²SCAN passed a check against 45 measured lines in semiconductors, with none in an oxide. It found no mode for one. Its harmonic values of the rest were 2.0% off on average and 9% at worst, and its changes between defects in one host were 8% off, with the right sign in 269 of the 270 that were over 3%. HSE06 was about 2% off, and PBEsol and RPBE 3 to 4% too low. Over both H and heavier atoms, 45 isotope shifts were 4.6% off. Most of the measured lines were read in abstracts, reviews and tables, and no mode in a gap of the host's bands was among them.", "known_error": "In 95 defects in oxides, nitrides and other crystals with wide gaps, a cell of about twice this size changed local modes by 0.5% on average and 2.6% at most, but for one that relaxed otherwise. A 2×2×2 k-mesh changed those of about 120 defects by 0.2% on average and 3% at most. Harder PAW files at 950 eV changed 115 defects' modes by 0.5% on average and 7% at most. Moving every atom changed three defects' by at most 0.2%. A mode near a band's edge can count as local in one cell and not in another, and one can be missed if it's weakly localised, above all in a gap, or if it lies mostly on a displaced neighbour. Under 1,000 cm⁻¹ HSE06's values, which come from its forces, are now and then rough. ", "definitions": "A local mode here lies outside the perfect crystal's phonon bands (over 1% above their top, or in a gap and 2.5% clear of them), and has at least 30% of its kinetic energy on the light atoms and their neighbours. The defect's other atoms may have modes of their own, which are given apart, and only where they were calculated and lie over 2% above the bands. The point group is that of the atoms within about 3 Å of the defect, to 0.05 Å. Modes that it makes degenerate are given as one, at their mean, since the cell's shape and its k-points can split them, and can lower the point group too. Wavenumbers are harmonic unless they're called anharmonic, and are for each element's commonest isotope. Whether a mode shows in infrared absorption or Raman scattering isn't calculated. A light atom's force constants and own wavenumbers are with every other atom held, along its three principal axes, and aren't lines of a spectrum. Its quartiles are those of the wavenumbers among which its kinetic energy along that axis is shared once all atoms move. Inside the host's bands these are rough, since they rest mostly on the perfect crystal's force constants, and are no sharp lines. A small v is a vacancy.", "notes": ["In the run with a net spin of 2 μB the energy stopped changing before the density was self-consistent, so that energy is rough."], "structure_in_r²SCAN": {"shape": "One Si lies on a 4-fold site of Ga, with 4 O at 1.62 to 1.67 Å. One Zn lies on a 4-fold site of Ga, with 4 O at 1.91 to 1.99 Å. Those two atoms are 3.00 Å apart.", "point_group": "C1", "atoms_Å": {"Si#1": "0.000 0.000 0.000", "O#2": "0.933 -1.298 0.277", "O#3": "-0.451 0.003 -1.590", "O#4": "0.876 1.388 0.249", "O#5": "-1.233 0.016 1.119", "Zn#6": "-0.048 -3.003 0.008"}, "largest_force_left_eV/Å": 0.007}, "electrons_in_r²SCAN": {"net_spin_μB": 0, "least_gap_within_one_spin_at_the_k_point_eV": 3.74, "energies_of_other_net_spins_above_it_unrelaxed_eV": {"2 μB": 3.85}}, "top_of_the_host's_phonon_bands_in_r²SCAN": "809 cm⁻¹, from the force constants of a perfect cell of 170 sites. Those lack the long-range field of the longest longitudinal optical waves, which may lie higher, or in a gap. Without that field a gap among the optical bands can also close, and a mode in it then isn't listed.", "local_modes": [{"r²SCAN_wavenumber_cm⁻¹": 936, "degeneracy": 1, "lies": "16% above the host's phonon bands", "motion": "It mainly stretches O#2–Si#1.", "shares_of_its_kinetic_energy": {"O#2": 0.56, "Si#1": 0.38}, "moves_for_a_longest_of_1": {"Si#1": "-0.32 0.52 -0.13", "O#2": "0.61 -0.77 0.17", "O#3": "0.04 -0.02 0.10", "O#4": "-0.04 -0.14 -0.01"}, "changes_of_bonds_with_those_moves": {"Si#1–O#2": 1.62, "Si#1–O#3": -0.32, "Si#1–O#4": -0.38, "Si#1–O#5": -0.17}, "isotopes_in_r²SCAN": [{"change": "³⁰Si in place of ²⁸Si at Si#1", "wavenumber_cm⁻¹": 924, "shift_cm⁻¹": -11.8}, {"change": "¹⁸O in place of ¹⁶O at O#2", "wavenumber_cm⁻¹": 908, "shift_cm⁻¹": -27.7}], "by_method_cm⁻¹": {"r²SCAN": 936, "HSE06": 944, "PBEsol": 914, "RPBE": 925}, "methods'_range_as_%_of_their_mean": 3.2}, {"r²SCAN_wavenumber_cm⁻¹": 874, "degeneracy": 1, "lies": "8% above the host's phonon bands", "motion": "It mainly stretches O#3–Si#1.", "shares_of_its_kinetic_energy": {"O#3": 0.41, "Si#1": 0.35, "O#5": 0.08}, "moves_for_a_longest_of_1": {"Si#1": "-0.02 0.14 0.69", "O#2": "0.06 -0.10 0.00", "O#3": "-0.23 0.00 -0.97", "O#4": "-0.06 -0.17 -0.04", "O#5": "0.32 -0.02 -0.30"}, "changes_of_bonds_with_those_moves": {"Si#1–O#2": 0.12, "Si#1–O#3": 1.65, "Si#1–O#4": -0.39, "Si#1–O#5": -0.91}, "isotopes_in_r²SCAN": [{"change": "³⁰Si in place of ²⁸Si at Si#1", "wavenumber_cm⁻¹": 864, "shift_cm⁻¹": -10.0}, {"change": "¹⁸O in place of ¹⁶O at O#3", "wavenumber_cm⁻¹": 859, "shift_cm⁻¹": -15.5}], "by_method_cm⁻¹": {"r²SCAN": 874, "HSE06": 883, "PBEsol": 852, "RPBE": 865}, "methods'_range_as_%_of_their_mean": 3.6}, {"r²SCAN_wavenumber_cm⁻¹": 855, "degeneracy": 1, "lies": "6% above the host's phonon bands, but so near them that the longest longitudinal optical waves, which the cell lacks, may reach it", "motion": "It mainly stretches O#4–Si#1.", "shares_of_its_kinetic_energy": {"O#4": 0.53, "Si#1": 0.29, "O#2": 0.03, "O#5": 0.02}, "moves_for_a_longest_of_1": {"Si#1": "-0.42 -0.36 0.01", "O#2": "0.18 -0.15 0.04", "O#3": "0.00 0.03 -0.08", "O#4": "0.42 0.90 0.12", "O#5": "0.17 0.03 -0.12"}, "changes_of_bonds_with_those_moves": {"Si#1–O#2": 0.19, "Si#1–O#4": 1.51, "Si#1–O#5": -0.53}, "isotopes_in_r²SCAN": [{"change": "³⁰Si in place of ²⁸Si at Si#1", "wavenumber_cm⁻¹": 847, "shift_cm⁻¹": -7.8}, {"change": "¹⁸O in place of ¹⁶O at O#4", "wavenumber_cm⁻¹": 835, "shift_cm⁻¹": -20.2}], "by_method_cm⁻¹": {"r²SCAN": 855, "HSE06": 865, "PBEsol": 834, "RPBE": 844}, "methods'_range_as_%_of_their_mean": 3.7}, {"r²SCAN_wavenumber_cm⁻¹": 819, "degeneracy": 1, "lies": "1% above the host's phonon bands, but so near them that the longest longitudinal optical waves, which the cell lacks, may reach it", "motion": "It's mostly a motion of other atoms, with under a tenth of its kinetic energy on Si#1.", "shares_of_its_kinetic_energy": {"O#5": 0.43, "O#3": 0.2, "O#4": 0.09, "Si#1": 0.07, "O#2": 0.07}, "moves_for_a_longest_of_1": {"Si#1": "0.30 -0.04 -0.06", "O#2": "0.22 -0.32 0.06", "O#3": "-0.18 0.02 -0.65", "O#4": "0.12 0.44 0.03", "O#5": "-0.81 0.03 0.58"}, "changes_of_bonds_with_those_moves": {"Si#1–O#2": 0.19, "Si#1–O#3": 0.7, "Si#1–O#4": 0.32, "Si#1–O#5": 1.26}, "isotopes_in_r²SCAN": [{"change": "³⁰Si in place of ²⁸Si at Si#1", "no_value": "It then mixes with other modes, or no longer counts as local."}, {"change": "¹⁸O in place of ¹⁶O at O#5", "no_value": "It then mixes with other modes, or no longer counts as local."}]}], "light_atoms_in_r²SCAN": [{"atom": "Si#1", "neighbours_Å": {"O#2": 1.622, "O#3": 1.652, "O#4": 1.66, "O#5": 1.666}, "principal_axes": [{"axis": "0.41 -0.90 0.18", "force_constant_eV/Å²": 46.4, "own_wavenumber_cm⁻¹": 672, "quartiles_cm⁻¹": [350, 510, 940]}, {"axis": "-0.07 0.17 0.98", "force_constant_eV/Å²": 40.4, "own_wavenumber_cm⁻¹": 627, "quartiles_cm⁻¹": [330, 500, 870]}, {"axis": "0.91 0.41 -0.01", "force_constant_eV/Å²": 37.0, "own_wavenumber_cm⁻¹": 600, "quartiles_cm⁻¹": [300, 470, 850]}]}], "bonds_by_method_Å": {"mean from Si#1 to O#2, O#3, O#4 and O#5": {"r²SCAN": 1.65, "HSE06": 1.647, "PBEsol": 1.659, "RPBE": 1.656}}, "host_crystal": {"primitive_cell_Å": ["0.0000 3.0398 0.0000", "-1.3888 0.0000 5.6410", "6.1283 -1.5199 0.0022"], "supercell_matrices": {"80 sites": [[-1, 1, -1], [2, 0, -1], [-3, -1, -1]]}}, "run_times": ["r²SCAN relaxation, force constants and local modes, in VASP, in the small cell (80 atoms): 3,946 s on 16 vCPUs (Intel Xeon).", "HSE06 relaxation and displacements, in VASP, in the small cell (80 atoms): 4,631 s on 32 vCPUs (AMD EPYC).", "PBEsol relaxation and displacements, in VASP, in the small cell (80 atoms): 825 s on 16 vCPUs (AMD EPYC).", "RPBE relaxation and displacements, in VASP, in the small cell (80 atoms): 1,179 s on 16 vCPUs (AMD EPYC).", "r²SCAN single point at another spin, in VASP, in the small cell (80 atoms): 423 s on 16 vCPUs (AMD EPYC)."]}